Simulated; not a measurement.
{"material": "P6/mmm YSi₂(11-20) on Pnma YF₃(101)", "family": "metals on semiconductors and insulators", "design": {"substrate": "YF3", "film": "YSi2 P6/mmm", "fit": 1}, "method": "One abrupt interface between two stoichiometric slabs in vacuum, at 0 K, with the film strained to the substrate. Indices are on the axes of each space group's standard setting. Each crystal was relaxed beforehand in r²SCAN+rVV10 in VASP. The learned potential PET-MAD ranked its faces and endings, and with D3 chose the arrangement, and but for magnetic metals and some other magnets set the film's thinning and inner displacements and each slab's far face, which DFT holds as they are. r²SCAN+rVV10 in our DFT code (PAW, 480 eV, dipole correction) relaxed up to 6 Å on each side of the interface, and the same atoms of each slab alone, for up to three pairs of endings. The values are those of the pair with the highest work of separation less the cost of its two cuts, which is the potential's less what the bare slabs gain in DFT. Band edges are those of the unstrained bulk crystals in HSE06, plus any spin–orbit shift from r²SCAN in VASP, lined up by the atoms' potentials in each slab's middle, and followed to the interface along any field there.", "check_against_measurements": {"summary": "The barriers were compared with published measurements on 249 pairs, whatever face was measured and with a pair's two barriers related by its measured gap, and were 0.45 eV off for electrons and 0.53 for holes (root mean square), with the largest misses on wide gaps. Their differences between two substrates under one metal beat predicting none, though for electrons only narrowly without the gaps of over 5 eV, but those between two metals on one substrate didn't: they were 0.44 eV off against 0.38, though 70% of those measured at 0.2 eV or more had the right sign. The works were compared with those of 62 pairs, mostly from liquid drops on ceramics or glass and then raised by 28% (the median by which the solid metals' calculated surface energies exceed their liquids' measured surface tensions), and were 0.76 J/m² too high on average, most of all on nitrides, SiC and diamond, and their differences were worse than predicting none (1.04 against 0.54 J/m²). The dipole is unchecked. Where two metals' barriers were calculated to differ by 0.65 eV or more, the measured difference was typically a third of that, so a ranking of metals is the calculation's, and may not hold in real contacts. The 25 electron barriers that were calculated at 0.6 eV or less, with 1.5 eV or more for holes, were 0.5 eV too low on average. About a fifth of the library was added after this comparison: most of its magnets, ordered alloys and semimetals, every crystal of over 24 atoms, and those with Pr, Nd or a noble gas. Eleven electron barriers with those metals, seven of them Cr's, were then 0.77 eV off, or 0.43 without Cr on BN, which was 2.2 eV too low. Three more were stopped unfinished.", "properties": {"electron barrier": {"bar": "missed, with an error in a change of substrate of 0.63 eV, against a bar of 0.40 and 1.31 for predicting no change", "least_change_taken_as_resolved": "0.65 eV"}, "hole barrier": {"bar": "missed, with an error in a change of substrate of 0.80 eV, against a bar of 0.40 and 1.71 for predicting no change", "least_change_taken_as_resolved": "0.8 eV"}}, "failed": {"a barrier's change between two metals on one substrate": "an error of 0.44 eV, against a bar of 0.40 and 0.38 for predicting no change", "work of separation": "an error in a change of 1.04 J/m², against a bar of 0.45 and 0.54 for predicting no change"}}, "known_limit": "Against measurements of liquid metals on crystals with a gap, this method's works of separation did worse than predicting no change. They are those of ideal, clean faces, and can be many times the measured ones, above all on diamond, SiC and nitrides.", "warnings": ["Nothing tests how far the two crystals would react in time, or whether this interface could be grown. Other faces, endings or oxygen contents can give very different values."], "caution": "Some of these results are doubtful; see the notes after them.", "substrate": {"formula": "YF3", "space_group": "Pnma", "lattice_lengths_A": [6.37, 6.835, 4.34], "face": "(101)", "cells_in_the_ending": 1, "outer_planes_before_relaxing": "F, F at 0.6 Å, F₂ at 1.0 Å, Y at 1.3 Å (the cut goes through a plane of F₂, and leaves it partly filled, with F)", "on_the_relaxed_bare_face": "each element's outermost atom lies at a depth of 0.0 Å for F and 1.3 Å for Y", "hse06_gap_eV": 10.31, "r2scan_rvv10_gap_without_spin_orbit_coupling_eV": 8.72, "spin_orbit_coupling_included": true, "bare_ionisation_energy_eV": 10.91, "bare_electron_affinity_eV": 0.59}, "film": {"formula": "YSi2", "space_group": "P6/mmm", "lattice_lengths_A": [4.067, 4.067, 3.975], "face": "(11-20)", "cells_in_the_ending": 1, "outer_planes_before_relaxing": "YSi₂, YSi₂ at 2.0 Å", "on_the_relaxed_bare_face": "each element's outermost atom lies at a depth of 0.0 Å for Si and 0.2 Å for Y", "note": "The lattice lengths are the unstrained crystal's, and the bare levels the strained film's.", "bare_work_function_eV": 3.7}, "fit": "2 cells of YSi₂(11-20) on 1 of YF₃(101), with [1-100] along [010], in 52.7 Å² and 132 atoms; the film is strained by −3.0% and −3.1% in the plane and +3.3% along its normal", "values": {"electron_barrier_eV": 2.55, "hole_barrier_eV": 7.76, "work_of_separation_J_per_m2": 0.63, "shortest_distance_across_A": 2.26, "interface_dipole_eV": 0.55}, "standard_errors": {}, "definitions": {"electron_barrier_eV": "The substrate's conduction edge less the Fermi level.", "hole_barrier_eV": "The Fermi level less the substrate's valence edge.", "work_of_separation_J_per_m2": "The energy to part the interface into two relaxed slabs, with the film still strained.", "shortest_distance_across_A": "The shortest distance between an atom of the substrate and one of the film.", "interface_dipole_eV": "How far joining raises the film's levels against the substrate's, from where a common vacuum level puts them."}, "search": ["the learned potential PET-MAD, with D3's dispersion, relaxed 32 placings, and has a work of separation of 0.81 J/m² for this one", "YF₃ ends, before relaxing and in one cell of its face, in F, F at 0.6 Å, F₂ at 1.0 Å, Y at 1.3 Å (the cut goes through a plane of F₂, and leaves it partly filled, with F)", "YSi₂ ends, before relaxing and in one cell of its face, in YSi₂, YSi₂ at 2.0 Å"], "other_endings": [], "bonding": "shortest distance across 2.26 Å (Y–F, the film's atom first); contacts within 1.17 times their covalent radii and 0.7 Å of both atoms' shortest: Y–F 3.8 per nm² at 2.26–2.48 Å", "structure": {"cell_A": [[6.835, 0.0, 0.0], [0.0, 7.708, 0.0], [0.0, 0.0, 48.0]], "symbols": "F F F F Y Y F F F F Y Y F F F F F F F F Y Y F F F F Y Y F F F F F F F F Y Y F F F F Y Y F F F F F F F F Y Y F F F F Y Y F F F F F F F F Y Y F F F F Y Y F F F F F F F F Y Y F F F F Y Y F F F F Y Si Si Y Si Si Y Si Si Y Si Si Y Si Si Y Si Si Y Si Si Y Si Si Y Si Si Y Si Si Y Si Si Y Si Si", "substrate_atoms": 96, "positions_from_the_learned_potential_A": [[1.71, 5.77, 6.85], [1.71, 2.04, 7.39], [3.79, 0.32, 7.61], [6.47, 0.32, 7.61], [1.71, 4.05, 8.18], [1.71, 7.63, 8.28], [3.89, 3.42, 8.4], [6.36, 3.42, 8.4], [3.09, 5.75, 8.96], [0.33, 5.75, 8.96], [5.13, 1.41, 8.96], [5.13, 4.99, 9.58], [2.98, 1.25, 9.8], [0.44, 1.25, 9.8], [5.13, 7.21, 10.19], [1.71, 3.67, 10.37], [5.13, 2.98, 10.74], [1.71, 7.03, 11.07], [3.86, 5.31, 11.41], [6.39, 5.31, 11.41], [1.71, 1.48, 11.67], [1.71, 5.08, 12.19], [3.86, 0.91, 12.22], [6.39, 0.91, 12.22], [2.99, 3.23, 12.58], [0.43, 3.23, 12.58], [5.13, 6.76, 12.66], [5.13, 2.6, 13.11], [2.99, 6.51, 13.43], [0.43, 6.51, 13.43], [5.13, 4.8, 13.82], [1.71, 1.16, 13.97], [5.13, 0.53, 14.43], [1.71, 4.6, 14.58], [3.85, 2.89, 14.98], [6.4, 2.89, 14.98], [1.71, 6.79, 15.3], [1.71, 2.63, 15.75], [3.85, 6.17, 15.82], [6.4, 6.17, 15.82], [2.99, 0.78, 16.17], [0.43, 0.78, 16.17], [5.13, 4.32, 16.24], [5.13, 0.16, 16.69], [2.99, 4.06, 17.02], [0.43, 4.06, 17.02], [5.13, 2.35, 17.41], [1.71, 6.43, 17.56], [5.13, 5.79, 18.02], [1.71, 2.16, 18.17], [3.85, 0.45, 18.57], [6.4, 0.45, 18.57], [1.71, 4.35, 18.89], [1.71, 0.19, 19.34], [3.85, 3.72, 19.41], [6.4, 3.72, 19.41], [2.99, 6.05, 19.76], [0.43, 6.05, 19.76], [5.13, 1.88, 19.83], [5.13, 5.42, 20.28], [2.99, 1.62, 20.6], [0.43, 1.62, 20.6], [5.13, 7.62, 21.0], [1.71, 3.98, 21.15], [5.13, 3.35, 21.61], [1.71, 7.42, 21.76], [3.85, 5.71, 22.15], [6.4, 5.71, 22.15], [1.71, 1.91, 22.48], [1.71, 5.46, 22.85], [3.85, 1.31, 23.05], [6.41, 1.31, 23.05], [2.97, 3.62, 23.38], [0.45, 3.62, 23.39], [5.13, 7.16, 23.38], [5.13, 3.05, 23.84], [2.98, 6.89, 24.18], [0.43, 6.89, 24.18], [5.13, 5.2, 24.66], [1.71, 1.53, 24.84], [5.13, 0.81, 25.26], [1.71, 5.04, 25.43], [3.88, 3.19, 25.76], [6.37, 3.19, 25.76], [1.71, 7.25, 25.98], [1.71, 3.1, 26.55], [3.76, 6.56, 26.65], [6.49, 6.56, 26.66], [2.95, 1.16, 27.18], [0.46, 1.17, 27.18], [5.13, 4.66, 27.04], [5.13, 0.55, 27.44], [3.08, 4.25, 27.83], [0.34, 4.24, 27.84], [5.12, 2.56, 28.42], [5.11, 6.33, 28.7], [1.68, 2.55, 40.9], [6.28, 4.48, 41.15], [3.92, 4.48, 41.15], [5.1, 2.55, 39.02], [2.86, 4.48, 39.03], [0.5, 4.48, 39.03], [1.68, 2.55, 36.95], [6.25, 4.48, 36.97], [3.95, 4.48, 36.96], [5.1, 2.55, 34.92], [2.84, 4.48, 34.91], [0.53, 4.49, 34.92], [1.69, 2.55, 32.85], [6.27, 4.46, 32.86], [3.93, 4.46, 32.86], [5.1, 2.58, 30.78], [2.87, 4.47, 30.79], [0.5, 4.47, 30.79], [1.68, 6.41, 40.9], [6.28, 0.62, 41.15], [3.92, 0.62, 41.15], [5.1, 6.41, 39.02], [2.86, 0.63, 39.03], [0.5, 0.63, 39.03], [1.68, 6.41, 36.95], [6.25, 0.63, 36.97], [3.95, 0.63, 36.96], [5.1, 6.42, 34.9], [2.84, 0.63, 34.89], [0.53, 0.63, 34.89], [1.69, 6.42, 32.84], [6.27, 0.65, 32.8], [3.93, 0.66, 32.8], [5.1, 6.38, 30.93], [2.87, 0.63, 30.69], [0.5, 0.63, 30.69]], "relaxed_positions_A": [[1.71, 5.77, 6.85], [1.71, 2.04, 7.39], [3.79, 0.32, 7.61], [6.47, 0.32, 7.61], [1.71, 4.05, 8.18], [1.71, 7.63, 8.28], [3.89, 3.42, 8.4], [6.36, 3.42, 8.4], [3.09, 5.75, 8.96], [0.33, 5.75, 8.96], [5.13, 1.41, 8.96], [5.13, 4.99, 9.58], [2.98, 1.25, 9.8], [0.44, 1.25, 9.8], [5.13, 7.21, 10.19], [1.71, 3.67, 10.37], [5.13, 2.98, 10.74], [1.71, 7.03, 11.07], [3.86, 5.31, 11.41], [6.39, 5.31, 11.41], [1.71, 1.48, 11.67], [1.71, 5.08, 12.19], [3.86, 0.91, 12.22], [6.39, 0.91, 12.22], [2.99, 3.23, 12.58], [0.43, 3.23, 12.58], [5.13, 6.76, 12.66], [5.13, 2.6, 13.11], [2.99, 6.51, 13.43], [0.43, 6.51, 13.43], [5.13, 4.8, 13.82], [1.71, 1.16, 13.97], [5.13, 0.53, 14.43], [1.71, 4.6, 14.58], [3.85, 2.89, 14.98], [6.4, 2.89, 14.98], [1.71, 6.79, 15.3], [1.71, 2.63, 15.75], [3.85, 6.17, 15.82], [6.4, 6.17, 15.82], [2.99, 0.78, 16.17], [0.43, 0.78, 16.17], [5.13, 4.32, 16.24], [5.13, 0.16, 16.69], [2.99, 4.06, 17.02], [0.43, 4.06, 17.02], [5.13, 2.35, 17.41], [1.71, 6.43, 17.56], [5.13, 5.79, 18.02], [1.71, 2.16, 18.17], [3.85, 0.45, 18.57], [6.4, 0.45, 18.57], [1.71, 4.35, 18.89], [1.71, 0.19, 19.34], [3.85, 3.72, 19.41], [6.4, 3.72, 19.41], [2.99, 6.05, 19.76], [0.43, 6.05, 19.76], [5.13, 1.88, 19.83], [5.13, 5.42, 20.28], [2.99, 1.62, 20.6], [0.43, 1.62, 20.6], [5.13, 7.62, 21.0], [1.71, 3.98, 21.15], [5.13, 3.35, 21.61], [1.71, 7.42, 21.76], [3.85, 5.71, 22.15], [6.4, 5.71, 22.15], [1.71, 1.91, 22.48], [1.71, 5.45, 22.92], [3.85, 1.29, 23.01], [6.4, 1.29, 23.01], [2.98, 3.6, 23.34], [0.44, 3.6, 23.34], [5.13, 7.14, 23.42], [5.13, 2.99, 23.87], [2.98, 6.9, 24.17], [0.44, 6.9, 24.17], [5.13, 5.18, 24.59], [1.71, 1.52, 24.79], [5.13, 0.83, 25.23], [1.71, 5.02, 25.34], [3.87, 3.2, 25.72], [6.39, 3.2, 25.71], [1.71, 7.24, 26.01], [1.71, 3.09, 26.56], [3.77, 6.55, 26.6], [6.48, 6.55, 26.61], [2.96, 1.16, 27.1], [0.45, 1.17, 27.1], [5.13, 4.64, 27.06], [5.13, 0.53, 27.49], [3.06, 4.29, 27.76], [0.36, 4.29, 27.76], [5.12, 2.6, 28.29], [5.12, 6.31, 28.65], [1.68, 2.55, 40.82], [6.28, 4.47, 41.08], [3.92, 4.47, 41.07], [5.1, 2.55, 38.95], [2.86, 4.47, 38.95], [0.5, 4.48, 38.96], [1.68, 2.55, 36.87], [6.25, 4.47, 36.89], [3.95, 4.48, 36.89], [5.1, 2.54, 34.83], [2.82, 4.47, 34.85], [0.55, 4.48, 34.85], [1.69, 2.54, 32.77], [6.26, 4.46, 32.8], [3.95, 4.46, 32.8], [5.11, 2.57, 30.77], [2.86, 4.47, 30.73], [0.51, 4.47, 30.73], [1.68, 6.4, 40.82], [6.28, 0.62, 41.08], [3.92, 0.62, 41.07], [5.1, 6.4, 38.95], [2.86, 0.62, 38.95], [0.5, 0.62, 38.96], [1.68, 6.4, 36.87], [6.25, 0.62, 36.89], [3.95, 0.62, 36.89], [5.1, 6.41, 34.83], [2.83, 0.62, 34.82], [0.54, 0.63, 34.82], [1.69, 6.42, 32.77], [6.27, 0.64, 32.73], [3.94, 0.64, 32.73], [5.1, 6.39, 30.91], [2.87, 0.63, 30.62], [0.51, 0.63, 30.61]], "largest_force_eV_per_A": 0.031}, "notes_on_the_results": {"warnings": ["YF₃'s bare levels, and so the dipole, are those of its partly filled plane, and may be far from a real surface's. So may the line-up, where the crystals hardly bond."]}, "run_times": ["structure search with the learned potential PET-MAD and D3 (132 atoms): 247 s on 16 vCPUs (AMD EPYC).", "r²SCAN+rVV10 potentials and edges of a bulk crystal in our DFT code (16 atoms): 5 s on 16 vCPUs (AMD EPYC).", "HSE06 band edges of a bulk crystal in our DFT code (16 atoms): 9 s on 16 vCPUs (Intel Xeon).", "r²SCAN+rVV10 relaxation of a slab in our DFT code, 3 runs (36 to 132 atoms): 26 to 303 s each on 16 vCPUs (Intel Xeon).", "r²SCAN+rVV10 single point of a slab in our DFT code, 3 runs (36 to 132 atoms): 15 to 395 s each on 16 vCPUs (AMD EPYC, Intel Xeon)."]}